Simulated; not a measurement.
{"series": "Thermal ALD on PtSi(011) from Pt(MeCp)(CH3)3", "what_changes": "the co-reactant", "about": "These values are gathered from the members' own records, and the series may have further members that aren't given here. A pair of members is compared in the methods that have both. The methods disagree on it if two put it in opposite orders, each by more than any stated margin, and it's otherwise too close to tell if one is within that margin. Signs are counted likewise. A percentage is null where the mean size is within the margin. Agreement between methods doesn't show that they're right.", "quantities": [{"quantity": "the width of the film's window of self-limited growth up to 400 °C, in K (25 for each temperature in it)", "methods_and_checks": ["Our own mean-field simulations of thermal ALD on one face of the film, every 25 °C from 50 to 650 °C, with rate constants from plane-wave DFT: rev-vdW-DF2's structures and vibrations, and each functional's single points. Doses are 10 Pa of the precursor for 2 s and 100 Pa of each co-reactant for 10 s. optB88-vdW is close kin to rev-vdW-DF2, and RPBE has no dispersion, which can give a molecule a false barrier to landing. The model has only the film's own surface and buries free carbon only where a quantity says so, so it can miss the decomposition that ends a real window. It assumes that by-products never return, so that an uphill cycle can run, that a dose of Si or B limits itself, and that just one layer of a compound film can react in a cycle, and mixes freely. It also assumes that H and a co-reactant's own species don't crowd the precursor's, though in DFT's layers they do. Many windows rest on that, so a note gives rev-vdW-DF2's value with shared crowding where it differs. Each cycle has its own list of steps, whose choice can change a carbon-bearing precursor's growth hundreds of times, and decide whether there is any. A full layer can jam, since a step's products need their whole size in it, which can give a false lack of growth. Growth can be very sensitive to those sizes: making one residue 7% smaller cut one cycle's a hundredfold, and giving fragments that differ only in H their own sizes, in place of one, moved some onsets by over 200 K, in several functionals alike. Growth counts as the film's where it's near its composition, the precursor doesn't go on depositing with its residues, and no one foreign solid stays favoured, with over one atom a nm² of its foreign elements on the face, through all the doses (in unlimited growth, the precursor's) of the last cycle, or of most of the last ones where they swing. One usually is after some dose, so a real film may be impure. Growth doesn't count as self-limited where a longer dose of the precursor, or of a co-reactant with Al or Zn, was found to raise the deposit steeply, to several layers. All four functionals put every checked deposition from a halide, a carbonyl or RuO4 too far uphill, by about half of its enthalpy's mean size, so a lack of growth, or etching, may be false even where they agree. This model missed our pass mark against published processes (70% of each outcome right, and temperatures within 50 K, better than guessing their median and 75% in order). So did an earlier version, whose cases guided its changes. It ran at its own doses, on flat faces, and is fitted to no case, but wasn't built blind to any. Growth counted, self-limited or not, at any temperature that the paper tried, unless one foreign solid stayed favoured. The figures are rev-vdW-DF2's. Its new cases are too few for a pass. Of 6 processes that grew the metal, it grew it in 3, but all of those are just old cases with one more dose. In 6 that grew an oxide or a nitride, it grew no metal, but nothing else either. For 7 precursors, its temperatures of decomposition were a mean 219 K from the published ones (42% of the absolute temperature; +162 K with its sign), or 120 K (23%; +40 K) if their carbon can become graphite, against 85 K for guessing their median. Many of the published ones are only upper bounds, and one is disputed. On the old cases, which are no test of the changes, it grew the metal in 19 of the 24 that did (RPBE in 4, and rev-vdW-DF2 in 2 if every adsorbate crowds every other), and wrongly in 3 of the 11 that didn't. It was off by 78 K (16%; +58 K) in 18 lowest reported temperatures of growth, against 47 K for guessing, and by 267 K (50%; +255 K) in 8 of decomposition, or 126 K (24%; +37 K) with graphite, against 86 K. Temperatures outside 50 to 650 °C count as those ends, and without graphite 9 of the 15 precursors didn't decompose below 650 °C. Most of the processes that grew the metal burn the ligands of Ru, Rh or Ir, and none confirms the model's growth from a chloride, or of a silicide or an aluminide. The model also missed our pass mark on published processes for Co, Cu, Ni, Pt, W and four nitrides, with no silicide or aluminide among them. They were listed beforehand, but the model was then changed after runs on closely related cycles, and a few weren't calculated. In rev-vdW-DF2 it grew the metal in 13 of 15 that did (7 if every adsorbate crowds every other, and 4 in RPBE), though two of those were only a Cu precursor's own decomposition. The count stayed at 13 until more of nitrogen's steps were added, which made it 14, but that came after these results had been seen, so the gain is no test. It grew the metal in just 2 of 12 more that had been set aside as poorer tests. It grew a conducting nitride in 2 of 10 that did, and only from 450 °C. Of 28 that gave an oxide, another nitride or nothing, it wrongly grew the conductor in 11 (4 with that crowding), and nothing in 14. With O₂ or O₃ as the only co-reactant, all 12 processes of Co, Cu, Ni and W really gave oxides, but it gave the metal in 7. It was off by a mean 122 K (23% of the absolute temperature; +89 K with its sign) in 11 lowest reported temperatures of growth, most of all on the nitrides, against 79 K for guessing their median. In 11 temperatures of decomposition, many only bounds and none on Cu or Ni, it was off by 264 K (51%; +264 K), or 135 K (26%; +84 K) with graphite, against 66 K. Those figures count as 650 °C the 2 that didn't grow below that, and the 7 that didn't decompose (1 with graphite)."], "members": [{"member": "Si2Cl6 and then H2", "note": "Any metal from the precursor by itself grows at this compound face's rates, though it would soon cover the face, so such growth may be false. The precursor's carbon has no sink in the model's main runs, so any that stays shuts the face, and limits the growth by assumption. A lack of deposition by the precursor alone, or a window's upper end, is therefore no sign that it's stable. In the other limit, if its carbon can also become graphite with no barrier, which may be too easy, the precursor alone still stops up to 650 °C in rev-vdW-DF2. Other residues, or fragments that don't reach bare C, can still shut the face, so that is no sign of stability either. At 375 °C in rev-vdW-DF2; 375 °C in optB88-vdW, where no growth is given, Pt starts to deposit within 200 more cycles, though perhaps not as the pure film. A functional was run so long at one temperature at most, so growth may start late at others too. Near or below the simulated amounts of Pt*, DFT's layers rebuild the face or react, so their saturation is unsure, and a real face may go on reacting.", "rev-vdW-DF2": 0.0, "r²SCAN+rVV10": 0.0, "optB88-vdW": 0.0, "RPBE": 0.0}, {"member": "Si2H6", "note": "Any metal from the precursor by itself grows at this compound face's rates, though it would soon cover the face, so such growth may be false. The precursor's carbon has no sink in the model's main runs, so any that stays shuts the face, and limits the growth by assumption. A lack of deposition by the precursor alone, or a window's upper end, is therefore no sign that it's stable. In the other limit, if its carbon can also become graphite with no barrier, which may be too easy, the precursor alone still stops up to 650 °C in rev-vdW-DF2. Other residues, or fragments that don't reach bare C, can still shut the face, so that is no sign of stability either. Near or below the simulated amounts of Si*, DFT's layers rebuild the face or react, so their saturation is unsure, and a real face may go on reacting.", "rev-vdW-DF2": 0.0, "r²SCAN+rVV10": 0.0, "optB88-vdW": 0.0, "RPBE": 0.0}, {"member": "Si3H8", "note": "Any metal from the precursor by itself grows at this compound face's rates, though it would soon cover the face, so such growth may be false. The precursor's carbon has no sink in the model's main runs, so any that stays shuts the face, and limits the growth by assumption. A lack of deposition by the precursor alone, or a window's upper end, is therefore no sign that it's stable. In the other limit, if its carbon can also become graphite with no barrier, which may be too easy, the precursor alone still stops up to 650 °C in rev-vdW-DF2. Other residues, or fragments that don't reach bare C, can still shut the face, so that is no sign of stability either. Near or below the simulated amounts of Si*, DFT's layers rebuild the face or react, so their saturation is unsure, and a real face may go on reacting.", "rev-vdW-DF2": 0.0, "r²SCAN+rVV10": 0.0, "optB88-vdW": 0.0, "RPBE": 0.0}, {"member": "SiCl4 and then H2", "note": "Any metal from the precursor by itself grows at this compound face's rates, though it would soon cover the face, so such growth may be false. The precursor's carbon has no sink in the model's main runs, so any that stays shuts the face, and limits the growth by assumption. A lack of deposition by the precursor alone, or a window's upper end, is therefore no sign that it's stable. In the other limit, if its carbon can also become graphite with no barrier, which may be too easy, the precursor alone still stops up to 650 °C in rev-vdW-DF2. Other residues, or fragments that don't reach bare C, can still shut the face, so that is no sign of stability either. At 375 °C in rev-vdW-DF2; 375 °C in optB88-vdW, where no growth is given, Pt starts to deposit within 200 more cycles, though perhaps not as the pure film. A functional was run so long at one temperature at most, so growth may start late at others too. Near or below the simulated amounts of Pt*, DFT's layers rebuild the face or react, so their saturation is unsure, and a real face may go on reacting.", "rev-vdW-DF2": 0.0, "r²SCAN+rVV10": 0.0, "optB88-vdW": 0.0, "RPBE": 0.0}, {"member": "SiH2Cl2", "note": "Any metal from the precursor by itself grows at this compound face's rates, though it would soon cover the face, so such growth may be false. The precursor's carbon has no sink in the model's main runs, so any that stays shuts the face, and limits the growth by assumption. A lack of deposition by the precursor alone, or a window's upper end, is therefore no sign that it's stable. In the other limit, if its carbon can also become graphite with no barrier, which may be too easy, the precursor alone still stops up to 650 °C in rev-vdW-DF2. Other residues, or fragments that don't reach bare C, can still shut the face, so that is no sign of stability either. Near or below the simulated amounts of Si*, DFT's layers rebuild the face or react, so their saturation is unsure, and a real face may go on reacting.", "rev-vdW-DF2": 0.0, "r²SCAN+rVV10": 0.0, "optB88-vdW": 0.0, "RPBE": 0.0}, {"member": "SiH2I2", "note": "Any metal from the precursor by itself grows at this compound face's rates, though it would soon cover the face, so such growth may be false. The precursor's carbon has no sink in the model's main runs, so any that stays shuts the face, and limits the growth by assumption. A lack of deposition by the precursor alone, or a window's upper end, is therefore no sign that it's stable. In the other limit, if its carbon can also become graphite with no barrier, which may be too easy, the precursor alone still stops up to 650 °C in rev-vdW-DF2. Other residues, or fragments that don't reach bare C, can still shut the face, so that is no sign of stability either. Near or below the simulated amounts of Si*, DFT's layers rebuild the face or react, so their saturation is unsure, and a real face may go on reacting.", "rev-vdW-DF2": 0.0, "r²SCAN+rVV10": 0.0, "optB88-vdW": 0.0, "RPBE": 0.0}, {"member": "SiH3CH3", "note": "Any metal from the precursor by itself grows at this compound face's rates, though it would soon cover the face, so such growth may be false. The precursor's carbon has no sink in the model's main runs, so any that stays shuts the face, and limits the growth by assumption. A lack of deposition by the precursor alone, or a window's upper end, is therefore no sign that it's stable. In the other limit, if its carbon can also become graphite with no barrier, which may be too easy, the precursor alone still stops up to 650 °C in rev-vdW-DF2. Other residues, or fragments that don't reach bare C, can still shut the face, so that is no sign of stability either. Near or below the simulated amounts of Si*, DFT's layers rebuild the face or react, so their saturation is unsure, and a real face may go on reacting.", "rev-vdW-DF2": 0.0, "r²SCAN+rVV10": 0.0, "optB88-vdW": 0.0, "RPBE": 0.0}, {"member": "SiH3Cl", "note": "Any metal from the precursor by itself grows at this compound face's rates, though it would soon cover the face, so such growth may be false. The precursor's carbon has no sink in the model's main runs, so any that stays shuts the face, and limits the growth by assumption. A lack of deposition by the precursor alone, or a window's upper end, is therefore no sign that it's stable. In the other limit, if its carbon can also become graphite with no barrier, which may be too easy, the precursor alone still stops up to 650 °C in rev-vdW-DF2. Other residues, or fragments that don't reach bare C, can still shut the face, so that is no sign of stability either. Near or below the simulated amounts of Si*, DFT's layers rebuild the face or react, so their saturation is unsure, and a real face may go on reacting.", "rev-vdW-DF2": 0.0, "r²SCAN+rVV10": 0.0, "optB88-vdW": 0.0, "RPBE": 0.0}, {"member": "SiH3N(CH3)2", "note": "Any metal from the precursor by itself grows at this compound face's rates, though it would soon cover the face, so such growth may be false. The precursor's carbon has no sink in the model's main runs, so any that stays shuts the face, and limits the growth by assumption. A lack of deposition by the precursor alone, or a window's upper end, is therefore no sign that it's stable. In the other limit, if its carbon can also become graphite with no barrier, which may be too easy, the precursor alone still stops up to 650 °C in rev-vdW-DF2. Other residues, or fragments that don't reach bare C, can still shut the face, so that is no sign of stability either. Near or below the simulated amounts of Si*, DFT's layers rebuild the face or react, so their saturation is unsure, and a real face may go on reacting.", "rev-vdW-DF2": 0.0, "r²SCAN+rVV10": 0.0, "optB88-vdW": 0.0, "RPBE": 0.0}, {"member": "SiH4", "note": "Any metal from the precursor by itself grows at this compound face's rates, though it would soon cover the face, so such growth may be false. The precursor's carbon has no sink in the model's main runs, so any that stays shuts the face, and limits the growth by assumption. A lack of deposition by the precursor alone, or a window's upper end, is therefore no sign that it's stable. In the other limit, if its carbon can also become graphite with no barrier, which may be too easy, the precursor alone still stops up to 650 °C in rev-vdW-DF2. Other residues, or fragments that don't reach bare C, can still shut the face, so that is no sign of stability either. Near or below the simulated amounts of Si*, DFT's layers rebuild the face or react, so their saturation is unsure, and a real face may go on reacting.", "rev-vdW-DF2": 0.0, "r²SCAN+rVV10": 0.0, "optB88-vdW": 0.0, "RPBE": 0.0}, {"member": "SiH4 and then H2", "note": "Any metal from the precursor by itself grows at this compound face's rates, though it would soon cover the face, so such growth may be false. The precursor's carbon has no sink in the model's main runs, so any that stays shuts the face, and limits the growth by assumption. A lack of deposition by the precursor alone, or a window's upper end, is therefore no sign that it's stable. In the other limit, if its carbon can also become graphite with no barrier, which may be too easy, the precursor alone still stops up to 650 °C in rev-vdW-DF2. Other residues, or fragments that don't reach bare C, can still shut the face, so that is no sign of stability either. Near or below the simulated amounts of Si*, DFT's layers rebuild the face or react, so their saturation is unsure, and a real face may go on reacting.", "rev-vdW-DF2": 0.0, "r²SCAN+rVV10": 0.0, "optB88-vdW": 0.0, "RPBE": 0.0}, {"member": "SiHCl3 and then H2", "note": "Any metal from the precursor by itself grows at this compound face's rates, though it would soon cover the face, so such growth may be false. The precursor's carbon has no sink in the model's main runs, so any that stays shuts the face, and limits the growth by assumption. A lack of deposition by the precursor alone, or a window's upper end, is therefore no sign that it's stable. In the other limit, if its carbon can also become graphite with no barrier, which may be too easy, the precursor alone still stops up to 650 °C in rev-vdW-DF2. Other residues, or fragments that don't reach bare C, can still shut the face, so that is no sign of stability either. At 375 °C in rev-vdW-DF2; 375 °C in optB88-vdW, where no growth is given, Pt starts to deposit within 200 more cycles, though perhaps not as the pure film. A functional was run so long at one temperature at most, so growth may start late at others too. Near or below the simulated amounts of Pt*, DFT's layers rebuild the face or react, so their saturation is unsure, and a real face may go on reacting.", "rev-vdW-DF2": 0.0, "r²SCAN+rVV10": 0.0, "optB88-vdW": 0.0, "RPBE": 0.0}], "agreement": {"margin": 25.0, "all methods but RPBE": {"on_each_member's_sign": {"agree": 0, "disagree": 0, "too_close_to_tell": 12}, "on_each_pair's_order": {"agree": 0, "disagree": 0, "too_close_to_tell": 66}}, "all methods": {"on_each_member's_sign": {"agree": 0, "disagree": 0, "too_close_to_tell": 12}, "on_each_pair's_order": {"agree": 0, "disagree": 0, "too_close_to_tell": 66}}, "r²SCAN+rVV10 against rev-vdW-DF2": {"on_each_member's_sign": {"agree": 0, "disagree": 0, "too_close_to_tell": 12}, "on_each_pair's_order": {"agree": 0, "disagree": 0, "too_close_to_tell": 66}, "mean_difference": 0.0, "mean_absolute_difference_as_percent_of_the_mean_size": null, "mean_absolute_difference_in_changes_between_members_as_percent_of_their_mean_size": null}, "optB88-vdW against rev-vdW-DF2": {"on_each_member's_sign": {"agree": 0, "disagree": 0, "too_close_to_tell": 12}, "on_each_pair's_order": {"agree": 0, "disagree": 0, "too_close_to_tell": 66}, "mean_difference": 0.0, "mean_absolute_difference_as_percent_of_the_mean_size": null, "mean_absolute_difference_in_changes_between_members_as_percent_of_their_mean_size": null}, "RPBE against rev-vdW-DF2": {"on_each_member's_sign": {"agree": 0, "disagree": 0, "too_close_to_tell": 12}, "on_each_pair's_order": {"agree": 0, "disagree": 0, "too_close_to_tell": 66}, "mean_difference": 0.0, "mean_absolute_difference_as_percent_of_the_mean_size": null, "mean_absolute_difference_in_changes_between_members_as_percent_of_their_mean_size": null}}}]}